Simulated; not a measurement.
{"material": "amorphous Al₆₅Si₃₅ oxynitride with 34% N", "family": "silicate, aluminate and oxynitride glasses", "design": {"Al": 65, "Mg": 0, "Sr": 0, "La": 0, "Y": 0, "Sc": 0, "Ta": 0, "Ti": 0, "nitrogen": 34}, "nominal_atomic_percent": {"Al": 26.73, "Si": 14.39, "O": 38.86, "N": 20.02}, "method": "One small cell of this glass, which a learned potential quenched from the melt. r²SCAN in the DFT code relaxed the atoms without spin, in a cell whose volume the potential had set, and HSE06 was run on the result. A gap lies between a cell's highest filled and lowest empty levels at Γ, so tail and defect states count. The formation energy is from the elements' crystals and O₂ and N₂ molecules, with no correction. The quench is many orders of magnitude faster than any real melt's, and the glass has no hydrogen or pores, so a deposited film may be denser or lighter. This composition may crystallise, unmix or lose nitrogen when it is really melted.", "check_against_measurements": "None of these values has been checked against measurements.", "atoms_in_the_cell": {"Al": 20, "N": 16, "O": 30, "Si": 12}, "shows_crystalline_order": false, "formation_energy_ev_per_atom": -2.335, "r2scan_gap_ev": 2.965, "hse06_gap_ev": 3.879, "relaxation": {"converged": true, "steps": 6, "energy_change_ev": -0.085, "largest_force_left_ev_per_angstrom": 0.033}, "structure_from_the_learned_potential": {"cubic_cell_side_angstrom": 9.726, "positions_angstrom": {"Al": [[7.426, 1.411, 6.137], [2.656, 9.55, 3.46], [0.328, 0.888, 4.619], [8.204, 8.741, 4.682], [8.736, 6.438, 9.47], [4.831, 5.703, 7.17], [5.271, 9.241, 7.817], [1.305, 9.161, 0.099], [7.278, 4.741, 4.979], [0.708, 4.292, 4.946], [3.814, 0.558, 0.821], [8.486, 5.888, 2.866], [1.889, 8.79, 6.539], [9.059, 9.141, 7.312], [7.213, 4.217, 7.574], [4.651, 2.344, 3.453], [0.826, 1.922, 1.831], [1.686, 5.702, 7.515], [7.994, 3.747, 0.621], [0.573, 2.6, 6.952]], "N": [[4.327, 4.097, 2.842], [9.269, 5.262, 1.299], [2.291, 2.101, 7.408], [8.76, 2.379, 1.775], [4.214, 2.088, 9.464], [2.174, 5.139, 4.354], [4.848, 6.696, 1.477], [8.463, 7.682, 3.241], [7.357, 7.408, 0.648], [1.899, 1.156, 0.423], [8.19, 0.877, 4.38], [2.329, 5.701, 1.648], [2.985, 7.736, 3.556], [5.635, 7.346, 8.163], [7.229, 8.84, 6.333], [6.873, 5.749, 6.452]], "O": [[5.08, 9.174, 9.726], [1.956, 7.065, 6.195], [3.882, 0.85, 2.625], [1.598, 3.719, 9.556], [6.333, 2.25, 3.156], [0.891, 6.215, 9.051], [0.652, 4.433, 6.769], [8.934, 4.947, 4.336], [2.256, 0.357, 5.228], [5.904, 1.22, 7.422], [8.986, 1.292, 7.174], [7.351, 0.076, 1.946], [8.277, 4.845, 8.776], [4.223, 2.0, 5.172], [6.705, 5.367, 3.378], [3.683, 9.533, 7.007], [9.583, 8.605, 0.834], [5.415, 3.945, 7.718], [1.022, 9.0, 8.065], [3.299, 5.436, 7.929], [1.076, 0.555, 3.038], [0.634, 2.526, 5.17], [2.753, 8.474, 1.0], [0.125, 9.005, 5.646], [8.546, 7.469, 7.931], [1.737, 3.21, 2.603], [6.436, 4.469, 1.046], [7.113, 2.719, 8.999], [7.426, 3.235, 6.026], [4.376, 6.331, 5.559]], "Si": [[2.541, 2.386, 9.105], [3.278, 1.301, 6.251], [7.693, 1.477, 2.771], [1.121, 5.145, 0.613], [3.219, 7.137, 1.92], [5.565, 2.5, 8.539], [5.74, 7.571, 0.237], [7.079, 7.282, 7.127], [2.678, 4.495, 2.859], [8.206, 8.429, 1.719], [5.527, 5.136, 2.168], [2.95, 6.556, 4.857]]}}, "structure_relaxed_by_dft": {"cubic_cell_side_angstrom": 9.726, "positions_angstrom": {"Al": [[7.431, 1.406, 6.136], [2.651, 9.531, 3.447], [0.327, 0.885, 4.615], [8.187, 8.745, 4.662], [8.726, 6.407, 9.471], [4.836, 5.722, 7.147], [5.243, 9.249, 7.858], [1.294, 9.165, 0.109], [7.291, 4.747, 4.974], [0.718, 4.296, 4.947], [3.81, 0.569, 0.835], [8.503, 5.901, 2.867], [1.869, 8.776, 6.52], [9.061, 9.131, 7.301], [7.2, 4.21, 7.57], [4.648, 2.348, 3.448], [0.82, 1.924, 1.831], [1.712, 5.702, 7.532], [7.986, 3.739, 0.634], [0.576, 2.606, 6.947]], "N": [[4.327, 4.097, 2.829], [9.261, 5.253, 1.294], [2.292, 2.106, 7.41], [8.757, 2.385, 1.791], [4.221, 2.091, 9.477], [2.197, 5.12, 4.365], [4.846, 6.689, 1.473], [8.467, 7.697, 3.228], [7.362, 7.403, 0.639], [1.908, 1.156, 0.43], [8.192, 0.882, 4.379], [2.322, 5.694, 1.656], [2.98, 7.719, 3.548], [5.655, 7.376, 8.158], [7.266, 8.835, 6.322], [6.861, 5.751, 6.458]], "O": [[5.075, 9.172, 0.024], [1.959, 7.054, 6.183], [3.874, 0.85, 2.634], [1.591, 3.714, 9.542], [6.325, 2.245, 3.149], [0.884, 6.199, 9.054], [0.678, 4.43, 6.774], [8.947, 4.962, 4.345], [2.265, 0.349, 5.229], [5.896, 1.212, 7.423], [8.984, 1.293, 7.192], [7.328, 0.084, 1.946], [8.265, 4.819, 8.775], [4.213, 2.015, 5.18], [6.719, 5.364, 3.367], [3.68, 9.535, 7.016], [9.567, 8.661, 0.843], [5.408, 3.936, 7.716], [1.025, 8.998, 8.062], [3.325, 5.495, 7.947], [1.077, 0.559, 3.041], [0.636, 2.525, 5.171], [2.739, 8.47, 1.002], [0.146, 9.008, 5.645], [8.548, 7.466, 7.942], [1.742, 3.206, 2.596], [6.425, 4.474, 1.021], [7.115, 2.696, 9.011], [7.421, 3.231, 6.02], [4.382, 6.343, 5.539]], "Si": [[2.55, 2.381, 9.108], [3.266, 1.299, 6.253], [7.687, 1.475, 2.767], [1.117, 5.138, 0.618], [3.211, 7.132, 1.905], [5.573, 2.507, 8.551], [5.743, 7.559, 0.239], [7.084, 7.295, 7.126], [2.68, 4.484, 2.859], [8.185, 8.443, 1.712], [5.535, 5.127, 2.159], [2.949, 6.551, 4.857]]}}, "run_times": ["a learned potential's quench at 7 K/ps in LAMMPS, 4 melts to a run, 4 runs (399 to 401 atoms): 4,888 to 5,577 s each on 4 vCPUs (AMD EPYC).", "a learned potential's quench of 6 small cells in LAMMPS (80 atoms): 223 s on 4 vCPUs (AMD EPYC).", "r²SCAN relaxation, 6 runs (78 to 80 atoms): 19 to 36 s each on 16 vCPUs (Intel Xeon).", "r²SCAN single point, 6 runs (78 to 80 atoms): 6 to 12 s each on 16 vCPUs (Intel Xeon).", "HSE06 single point, 6 runs (78 to 80 atoms): 18 to 28 s each on 16 vCPUs (Intel Xeon)."]}